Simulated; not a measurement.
{"material": "I4/mmm Ba₂PbO₄(001) on P4₂/mnm GeO₂(100)", "family": "junctions of semiconductors and insulators", "design": {"substrate": "GeO2", "film": "Ba2PbO4", "fit": 1}, "method": "One abrupt interface between two stoichiometric slabs in vacuum, at 0 K, with the film strained to the substrate. Indices are on the axes of each space group's standard setting. Each crystal was relaxed beforehand in r²SCAN+rVV10 in VASP. The learned potential PET-MAD ranked its faces and endings, and with D3 chose the arrangement, and but for magnetic metals and some other magnets set the film's thinning and inner displacements and each slab's far face, which DFT holds as they are. r²SCAN+rVV10 in our DFT code (PAW, 480 eV, dipole correction) relaxed up to 6 Å on each side of the interface, and the same atoms of each slab alone, for up to three pairs of endings. The values are those of the pair with the highest work of separation less the cost of its two cuts, which is the potential's less what the bare slabs gain in DFT. Band edges are those of the unstrained bulk crystals in HSE06, plus any spin–orbit shift from r²SCAN in VASP, lined up by the atoms' potentials in each slab's middle, and followed to the interface along any field there.", "check_against_measurements": {"summary": "The valence offsets were compared with published measurements on 103 pairs, whatever face was measured, and the conduction offsets on 40, many of them derived from measured gaps. They were 0.91 and 0.93 eV off (root mean square). Half of the valence offsets were within 0.38 eV, but 19 missed by over 1 eV, and the worst by 3.9 eV. Sorted afterwards, those with a face that is said to be made neutral by a partly filled plane, or with a warning of a field, did no better than predicting no change, and those with a gap of over 6 eV were about 1.2 eV off. The work and the dipole are unchecked. About a fifth of the library was added after this comparison: most of its magnets, ordered alloys and semimetals, every crystal of over 24 atoms, and those with Pr, Nd or a noble gas.", "properties": {"valence offset": {"bar": "missed, with a mean error in a change of 0.92 eV, against a bar of 0.35 and 1.76 for predicting no change", "least_change_taken_as_resolved": "0.95 eV"}, "conduction offset": {"bar": "missed, with a mean error in a change of 0.70 eV, against a bar of 0.35 and 1.42 for predicting no change", "least_change_taken_as_resolved": "0.95 eV"}}}, "known_limit": "Our DFT code often warns that a k-mesh, which is shifted off Γ, lacks the crystal's symmetry. For 107 bulk crystals with that warning, the HSE06 gaps were within 0.1 eV of VASP's. Its effect on the slabs is untested.", "warnings": ["Nothing tests how far the two crystals would react in time, or whether this interface could be grown. Other faces, endings or oxygen contents can give very different values."], "caution": "Some of these results are doubtful; see the notes after them.", "substrate": {"formula": "GeO2", "space_group": "P4_2/mnm", "lattice_lengths_A": [4.4, 4.4, 2.875], "face": "(100)", "cells_in_the_ending": 1, "outer_planes_before_relaxing": "O, Ge at 0.9 Å, O at 1.7 Å, O at 2.2 Å", "on_the_relaxed_bare_face": "each element's outermost atom lies at a depth of 0.0 Å for O and 1.0 Å for Ge", "hse06_gap_eV": 3.75, "r2scan_rvv10_gap_without_spin_orbit_coupling_eV": 2.51, "spin_orbit_coupling_included": true, "bare_ionisation_energy_eV": 9.57, "bare_electron_affinity_eV": 5.82}, "film": {"formula": "Ba2PbO4", "space_group": "I4/mmm", "lattice_lengths_A": [4.31, 4.31, 13.245], "face": "(001)", "cells_in_the_ending": 1, "outer_planes_before_relaxing": "BaO, PbO₂ at 2.2 Å", "on_the_relaxed_bare_face": "each element's outermost atom lies at a depth of 0.0 Å for O, 0.2 Å for Ba and 2.1 Å for Pb", "note": "The lattice lengths are the unstrained crystal's, and the bare levels the strained film's.", "hse06_gap_eV": 2.41, "r2scan_rvv10_gap_without_spin_orbit_coupling_eV": 1.74, "spin_orbit_coupling_included": true, "bare_ionisation_energy_eV": 4.89, "bare_electron_affinity_eV": 2.48}, "fit": "2 cells of Ba₂PbO₄(001) on 3 of GeO₂(100), with [010] along [010], in 37.9 Å² and 114 atoms; the film is strained by +2.1% and +0.1% in the plane and −0.6% along its normal", "values": {"valence_offset_eV": 3.08, "conduction_offset_eV": 1.74, "work_of_separation_J_per_m2": 0.55, "shortest_distance_across_A": 2.75, "interface_dipole_eV": -1.6, "alignment": "staggered (type II), with the lower conduction edge in GeO₂ and the higher valence edge in Ba₂PbO₄"}, "standard_errors": {"valence_offset_eV": 0.2, "conduction_offset_eV": 0.2, "interface_dipole_eV": 0.2}, "definitions": {"valence_offset_eV": "The film's valence edge less the substrate's.", "conduction_offset_eV": "The film's conduction edge less the substrate's.", "work_of_separation_J_per_m2": "The energy to part the interface into two relaxed slabs, with the film still strained.", "shortest_distance_across_A": "The shortest distance between an atom of the substrate and one of the film.", "interface_dipole_eV": "How far joining raises the film's levels against the substrate's, from where a common vacuum level puts them.", "standard_errors": "Rough allowances for tied endings, a field in a slab, charge in r²SCAN's bands or a semimetal's gap on the k-mesh. They aren't statistical, and leave out the method's own error."}, "search": ["the learned potential PET-MAD, with D3's dispersion, relaxed 32 placings, and has a work of separation of 0.72 J/m² for this one", "GeO₂ ends, before relaxing and in one cell of its face, in O, Ge at 0.9 Å, O at 1.7 Å, O at 2.2 Å", "Ba₂PbO₄ ends, before relaxing and in one cell of its face, in BaO, PbO₂ at 2.2 Å"], "other_endings": [], "bonding": "shortest distance across 2.75 Å (Ba–O, the film's atom first); contacts within 1.17 times their covalent radii and 0.7 Å of both atoms' shortest: Ba–O 7.9 per nm² at 2.75–3.05 Å", "structure": {"cell_A": [[0.0, 4.4, 0.0], [-8.626, 0.0, 0.0], [0.0, 0.0, 50.4]], "symbols": "O Ge O O Ge O O Ge O O Ge O O Ge O O Ge O O Ge O O Ge O O Ge O O Ge O O Ge O O Ge O O Ge O O Ge O O Ge O O Ge O O Ge O O Ge O O Ge O O Ge O O Ge O O Ge O O Ge O O Ge O O Ba Pb O O Ba O O Ba Pb O O Ba O O Ba Pb O O Ba O O Ba Pb O O Ba O O Ba Pb O O Ba O O Ba Pb O O Ba O", "substrate_atoms": 72, "positions_from_the_learned_potential_A": [[-5.75, 1.6, 6.58], [-4.31, 2.12, 7.55], [-5.75, 3.2, 8.32], [-4.31, 0.92, 8.94], [-5.75, 0.0, 9.75], [-4.31, 3.54, 10.6], [-5.75, 1.34, 11.1], [-4.31, 2.2, 11.96], [-5.75, 3.06, 12.81], [-4.31, 0.86, 13.3], [-5.75, 0.0, 14.16], [-4.31, 3.54, 15.01], [-5.75, 1.34, 15.5], [-4.31, 2.2, 16.36], [-5.75, 3.06, 17.21], [-4.31, 0.86, 17.7], [-5.75, 0.0, 18.55], [-4.31, 3.55, 19.43], [-5.75, 1.34, 19.95], [-4.32, 2.22, 20.74], [-5.75, 3.13, 21.61], [-4.31, 1.02, 22.21], [-5.74, 4.34, 22.96], [-4.29, 3.79, 23.94], [-2.88, 1.6, 6.58], [-1.44, 2.12, 7.55], [-2.88, 3.2, 8.32], [-1.44, 0.92, 8.94], [-2.88, 0.0, 9.75], [-1.44, 3.54, 10.6], [-2.88, 1.34, 11.1], [-1.44, 2.2, 11.96], [-2.88, 3.06, 12.81], [-1.44, 0.86, 13.3], [-2.88, 0.0, 14.16], [-1.44, 3.54, 15.01], [-2.88, 1.34, 15.5], [-1.44, 2.2, 16.36], [-2.88, 3.06, 17.21], [-1.44, 0.86, 17.7], [-2.88, 0.0, 18.55], [-1.44, 3.55, 19.43], [-2.88, 1.34, 19.94], [-1.44, 2.22, 20.74], [-2.88, 3.12, 21.59], [-1.44, 1.02, 22.21], [-2.87, 4.35, 22.91], [-1.46, 3.8, 23.94], [-0.0, 1.6, 6.58], [-7.19, 2.12, 7.55], [-8.63, 3.2, 8.32], [-7.19, 0.92, 8.94], [-8.63, 0.0, 9.75], [-7.19, 3.54, 10.6], [-0.0, 1.34, 11.1], [-7.19, 2.2, 11.96], [0.0, 3.06, 12.81], [-7.19, 0.86, 13.3], [0.0, 0.0, 14.16], [-7.19, 3.54, 15.01], [0.0, 1.34, 15.5], [-7.19, 2.2, 16.36], [0.0, 3.06, 17.21], [-7.19, 0.86, 17.7], [0.0, 0.0, 18.55], [-7.19, 3.55, 19.43], [-8.62, 1.34, 19.95], [-7.19, 2.22, 20.76], [-0.0, 3.13, 21.6], [-7.19, 1.02, 22.23], [-0.01, 4.34, 22.95], [-7.19, 3.79, 23.93], [-0.77, 1.21, 43.82], [-7.23, 3.4, 43.58], [-5.07, 1.2, 41.7], [-5.08, 3.4, 41.71], [-7.23, 1.2, 41.71], [-7.24, 3.4, 39.8], [-5.08, 1.21, 39.56], [-7.23, 3.4, 37.27], [-5.07, 1.2, 37.02], [-7.23, 3.4, 35.12], [-7.23, 1.2, 35.12], [-5.07, 3.4, 35.12], [-0.76, 1.2, 33.22], [-7.23, 3.4, 32.97], [-0.86, 1.2, 30.7], [-7.23, 3.4, 30.43], [-0.77, 1.2, 28.56], [-0.77, 3.4, 28.58], [-7.23, 1.19, 28.73], [-7.25, 3.35, 26.64], [-5.17, 1.26, 26.47], [-5.08, 1.21, 43.82], [-2.92, 3.4, 43.58], [-0.76, 1.2, 41.7], [-0.77, 3.4, 41.71], [-2.92, 1.2, 41.71], [-2.92, 3.4, 39.8], [-0.76, 1.21, 39.56], [-2.92, 3.4, 37.27], [-0.76, 1.2, 37.02], [-2.92, 3.4, 35.12], [-2.91, 1.2, 35.12], [-0.76, 3.4, 35.12], [-5.07, 1.2, 33.22], [-2.92, 3.4, 32.97], [-4.98, 1.21, 30.7], [-2.92, 3.4, 30.41], [-5.08, 1.2, 28.56], [-5.07, 3.4, 28.57], [-2.92, 1.19, 28.42], [-2.94, 3.34, 26.55], [-0.65, 1.25, 26.47]], "relaxed_positions_A": [[-5.75, 1.6, 6.58], [-4.31, 2.12, 7.55], [-5.75, 3.2, 8.32], [-4.31, 0.92, 8.94], [-5.75, 0.0, 9.75], [-4.31, 3.54, 10.6], [-5.75, 1.34, 11.1], [-4.31, 2.2, 11.96], [-5.75, 3.06, 12.81], [-4.31, 0.86, 13.3], [-5.75, 0.0, 14.16], [-4.31, 3.54, 15.01], [-5.75, 1.34, 15.5], [-4.31, 2.2, 16.36], [-5.75, 3.06, 17.21], [-4.31, 0.86, 17.7], [-5.75, 0.0, 18.55], [-4.32, 3.54, 19.4], [-5.76, 1.34, 19.93], [-4.32, 2.21, 20.75], [-5.75, 3.13, 21.59], [-4.31, 1.01, 22.2], [-5.74, 4.33, 22.98], [-4.28, 3.76, 23.91], [-2.88, 1.6, 6.58], [-1.44, 2.12, 7.55], [-2.88, 3.2, 8.32], [-1.44, 0.92, 8.94], [-2.88, 0.0, 9.75], [-1.44, 3.54, 10.6], [-2.88, 1.34, 11.1], [-1.44, 2.2, 11.96], [-2.88, 3.06, 12.81], [-1.44, 0.86, 13.3], [-2.88, 0.0, 14.16], [-1.44, 3.54, 15.01], [-2.88, 1.34, 15.5], [-1.44, 2.2, 16.36], [-2.88, 3.06, 17.21], [-1.44, 0.86, 17.7], [-2.88, 0.0, 18.55], [-1.44, 3.54, 19.4], [-2.88, 1.33, 19.92], [-1.43, 2.21, 20.75], [-2.88, 3.12, 21.55], [-1.44, 1.01, 22.19], [-2.88, 4.34, 22.91], [-1.47, 3.76, 23.91], [-0.0, 1.6, 6.58], [-7.19, 2.12, 7.55], [-8.63, 3.2, 8.32], [-7.19, 0.92, 8.94], [-8.63, 0.0, 9.75], [-7.19, 3.54, 10.6], [-0.0, 1.34, 11.1], [-7.19, 2.2, 11.96], [0.0, 3.06, 12.81], [-7.19, 0.86, 13.3], [0.0, 0.0, 14.16], [-7.19, 3.54, 15.01], [0.0, 1.34, 15.5], [-7.19, 2.2, 16.36], [0.0, 3.06, 17.21], [-7.19, 0.86, 17.7], [0.0, 0.0, 18.55], [-7.19, 3.54, 19.41], [-8.62, 1.34, 19.93], [-7.19, 2.21, 20.78], [-0.0, 3.13, 21.59], [-7.19, 1.01, 22.22], [-0.01, 4.33, 22.98], [-7.19, 3.75, 23.92], [-0.77, 1.18, 43.76], [-7.23, 3.38, 43.52], [-5.08, 1.18, 41.64], [-5.08, 3.38, 41.65], [-7.23, 1.18, 41.65], [-7.24, 3.37, 39.74], [-5.08, 1.19, 39.5], [-7.23, 3.38, 37.21], [-5.07, 1.18, 36.96], [-7.23, 3.38, 35.06], [-7.23, 1.18, 35.06], [-5.07, 3.38, 35.06], [-0.76, 1.18, 33.16], [-7.23, 3.38, 32.91], [-0.89, 1.18, 30.62], [-7.23, 3.37, 30.38], [-0.76, 1.17, 28.48], [-0.78, 3.38, 28.5], [-7.23, 1.17, 28.7], [-7.24, 3.31, 26.63], [-5.24, 1.25, 26.37], [-5.08, 1.18, 43.76], [-2.92, 3.38, 43.52], [-0.76, 1.18, 41.64], [-0.77, 3.38, 41.65], [-2.92, 1.18, 41.65], [-2.92, 3.37, 39.74], [-0.76, 1.19, 39.5], [-2.92, 3.38, 37.21], [-0.76, 1.18, 36.96], [-2.92, 3.38, 35.06], [-2.91, 1.18, 35.06], [-0.76, 3.38, 35.06], [-5.07, 1.18, 33.16], [-2.92, 3.38, 32.91], [-4.95, 1.18, 30.62], [-2.92, 3.38, 30.37], [-5.08, 1.17, 28.47], [-5.06, 3.38, 28.49], [-2.92, 1.15, 28.27], [-2.92, 3.31, 26.56], [-0.59, 1.25, 26.37]], "largest_force_eV_per_A": 0.033}, "notes_on_the_results": {"warnings": ["The slab of GeO₂ carries a field, by which its levels are put 0.15 eV lower at the interface than in its middle. The values are less sure for that.", "In r²SCAN's narrower gaps the two crystals' bands overlap, so charge that passes between them may make the offsets too small."]}, "run_times": ["structure search with the learned potential PET-MAD and D3 (114 atoms): 218 s on 16 vCPUs (Intel Xeon).", "r²SCAN+rVV10 potentials and edges of a bulk crystal in our DFT code, 2 runs (6 to 7 atoms): 4 to 9 s each on 16 vCPUs (AMD EPYC, Intel Xeon).", "HSE06 band edges of a bulk crystal in our DFT code, 2 runs (6 to 7 atoms): 5 to 12 s each on 16 vCPUs (AMD EPYC, Intel Xeon).", "r²SCAN+rVV10 relaxation of a slab in our DFT code, 3 runs (42 to 114 atoms): 37 to 319 s each on 16 vCPUs (AMD EPYC, Intel Xeon).", "r²SCAN+rVV10 single point of a slab in our DFT code, 3 runs (42 to 114 atoms): 40 to 219 s each on 16 vCPUs (AMD EPYC, Intel Xeon)."]}